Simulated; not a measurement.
{"property": "nucleation of a metal on a surface: a small cluster, flat against heaped", "metal": "Mg", "atoms": 3, "substrate": "β-Si₃N₄(10-10) with 4.5 NH₂ and 4.5 NH per nm²", "series": ["Mg clusters on β-Si₃N₄(10-10) with 4.5 NH₂ and 4.5 NH per nm², by the number of atoms", "Clusters of 3 atoms on β-Si₃N₄(10-10) with 4.5 NH₂ and 4.5 NH per nm², by the metal", "Clusters of 3 Mg atoms, by the substrate"], "slab": "The slab was cut from the bulk crystal, with six planes of Si. Its lowest layers are held at the bulk's places, and their cut bonds are capped with H. Its top was annealed with the learned potential PET-MAD-S 1.6, and r²SCAN+rVV10 then chose among several forms. Its cell has 120 atoms.", "method": "Plane-wave PAW DFT, with a dipole correction, a 2×2 k-mesh and 0.03 eV of Gaussian smearing, from which the energies are extrapolated to none. r²SCAN+rVV10 (cutoff 510 eV) chose the structures. PBEsol (510 eV) and rev-vdW-DF2 (510 eV) relaxed those again wherever they give a value, with no wider search. All are on r²SCAN+rVV10's lattice. In the DFT code each final energy had a search for lower electronic states with collinear spins, which doesn't try every magnetic order. There is no spin–orbit, zero-point or thermal term, and no vibrations were calculated. The free atom is in each method's lowest state, which needn't be the real atom's.", "search": "The learned potentials PET-MAD-S v1.6.0 and PET-OMat-S v1.0.0 (with D3) and a third one relaxed 390 random, grown and altered starts, and any that split or came within 4.3 Å of its periodic image was dropped. r²SCAN+rVV10 at 450 eV on a 1×1 k-mesh shifted off Γ began to relax 13 of their low structures, and went on with 5, of which 3 had the full settings. A potential also chose some of the relaxations' steps, but every structure here ends on DFT's own forces (at most 0.06 eV/Å, or 0.08 in the other relaxed methods).", "definitions": "A cluster is heaped if an atom sits on top of others, or stands over 1.2 Å above one and clearly further from the slab, so an upright one counts. Any other is called flat, and can be tilted, puckered or even three-dimensional. Either may be a saddle. One under which a bond of the slab has parted counts apart, as reacted. Reactions, alloying and defects weren't searched for. But for their difference, the energies are of the lower of flat and heaped, and a positive binding is a gain.", "known_errors": "This method missed our own marks against measurements. In r²SCAN+rVV10, dimers' binding on metals had a median error of 47% (0.09 eV; always guessing the measured median gives 34%), too strong in 6 of 14, with the right sign in 10 of 11 changes over 0.1 eV. Lone atoms' binding, nearly all on metals, had a median error of 26% (0.53 eV; always guessing the measured median gives 15%), too strong in 21 of 26, with the right sign in 48 of 62 changes over 0.1 eV. Whether the flat cluster of six is the lower gave the observed wetting in 50 of 59 pairs, and wrongly said 'wets' in 9 and 'does not wet' in 0, while guessing that metals alone are wetted gets 50. No nitride, silica or passivated face was among these. A search of twice the effort from another seed, on 25 random pairs of this sort, ended over 0.1 eV lower for 8 of 129 structures and as much higher for 1 (by at most 1.2 eV, or 11% of that one's binding against free atoms). It found 6 forms that the first hadn't, and missed 3. With a denser mesh (and a metal one layer thicker) or a wider sheet, the binding per atom of 12 clusters of four against free atoms moved by at most 0.09 eV (2%). Heaped less flat moved by at most 0.11 eV (10% of its mean size), but for one case whose new search missed the lowest heap, by 2.0 eV.", "note": "Its flat form's atoms differ in height by 0.8 Å, so that form isn't a level layer.", "energies_eV": {"heaped less flat, for the whole cluster (positive if flat is lower)": {"r²SCAN+rVV10": 0.2, "PBEsol": 0.15, "rev-vdW-DF2": 0.17}, "binding per atom, against lone adatoms": {"r²SCAN+rVV10": 0.38, "PBEsol": 0.38, "rev-vdW-DF2": 0.26}, "binding of the last atom, against a lone adatom": {"r²SCAN+rVV10": 0.86, "PBEsol": 0.83, "rev-vdW-DF2": 0.61}, "energy per atom over the bulk metal": {"r²SCAN+rVV10": 1.08, "PBEsol": 1.08, "rev-vdW-DF2": 0.84}, "binding per atom, against free atoms": {"r²SCAN+rVV10": 0.74, "PBEsol": 0.63, "rev-vdW-DF2": 0.53}}, "agreement_on_the_sign": {"heaped less flat, for the whole cluster (positive if flat is lower)": "all 3 methods agree", "binding per atom, against lone adatoms": "all 3 methods agree"}, "structures_in_r²SCAN+rVV10": {"surface_cell_ang": [[11.56, 0.0], [-1.57, 11.45]], "flat": {"shape": "planar", "raised_atoms": 0, "distances_between_neighbours_ang": [3.04, 3.15, 3.18], "each_atom's_nearest_in_the_slab_ang": ["H 3.10, H 3.12, H 3.34", "N 2.16, N 2.18", "H 3.03, H 3.23, H 3.27"], "heights_over_the_clean_slab's_highest_atom_but_H_ang": [1.61, 0.84, 1.65], "largest_move_of_a_slab_atom_but_H_ang": 0.25, "bader_charge_e": 0.32, "atoms'_Hirshfeld_moments_muB": [0.1, -0.1, 0.1], "moment_of_the_cell_muB": 0.0, "highest_filled_and_lowest_empty_level_on_the_mesh_from_the_vacuum_eV": [-3.41, -2.33], "binding_within_the_cluster_lifted_off_and_frozen_eV": 0.6, "binding_of_that_frozen_cluster_to_the_slab_eV": 1.61, "distance_to_its_periodic_image_ang": 8.6, "atoms_from_its_middle_ang": ["Mg 0.69 -1.63 0.24", "Mg 1.05 1.43 -0.53", "Mg -1.74 0.20 0.29"], "nearest_slab_atoms_ang": ["N 3.04 1.66 -1.34", "N 0.84 3.43 -1.34", "H 1.55 4.03 -0.91", "H 3.46 2.51 -0.96", "H -0.06 3.85 -1.06", "H 3.66 0.90 -1.04", "H -3.62 -1.93 -0.73", "H 1.52 -2.41 -2.64", "H -1.28 -3.81 -0.80", "H -0.60 -0.55 -2.65", "H -2.67 1.26 -2.67", "Si 3.12 1.73 -3.11", "Si 0.92 3.63 -3.10"]}, "heaped": {"shape": "planar", "raised_atoms": 1, "distances_between_neighbours_ang": [3.02, 3.12, 3.21], "each_atom's_nearest_in_the_slab_ang": ["H 2.88, H 3.18, H 3.24", "N 2.20, N 2.20", "H 3.45"], "heights_over_the_clean_slab's_highest_atom_but_H_ang": [1.43, 0.96, 3.44], "largest_move_of_a_slab_atom_but_H_ang": 0.24, "bader_charge_e": 0.27, "atoms'_Hirshfeld_moments_muB": [0.0, 0.0, 0.0], "moment_of_the_cell_muB": 0.0, "highest_filled_and_lowest_empty_level_on_the_mesh_from_the_vacuum_eV": [-3.36, -2.36], "binding_within_the_cluster_lifted_off_and_frozen_eV": 0.59, "binding_of_that_frozen_cluster_to_the_slab_eV": 1.42, "distance_to_its_periodic_image_ang": 8.6, "atoms_from_its_middle_ang": ["Mg -0.57 -1.56 -0.52", "Mg -0.42 1.51 -0.98", "Mg 1.00 0.05 1.50"], "nearest_slab_atoms_ang": ["N -0.64 3.49 -1.91", "N 1.55 1.73 -1.92", "H 0.06 4.07 -1.45", "H 1.96 2.56 -1.52", "H 2.16 0.96 -1.62", "H -1.54 3.92 -1.64", "H 0.04 -2.33 -3.22", "H -2.68 -3.78 -1.39", "H -2.00 -0.51 -3.23"]}}, "lone_adatom": {"binding_against_the_free_atom_eV": {"r²SCAN+rVV10": 0.36, "PBEsol": 0.26, "rev-vdW-DF2": 0.27}, "in_r²SCAN+rVV10": {"each_atom's_nearest_in_the_slab_ang": ["N 2.32, H 2.56"], "heights_over_the_clean_slab's_highest_atom_but_H_ang": [0.87], "largest_move_of_a_slab_atom_but_H_ang": 0.12, "bader_charge_e": 0.18, "atoms'_Hirshfeld_moments_muB": [0.0], "moment_of_the_cell_muB": 0.0, "highest_filled_and_lowest_empty_level_on_the_mesh_from_the_vacuum_eV": [-3.66, -1.42]}}, "free_atom's_unpaired_electrons": {"r²SCAN+rVV10": 0.0, "PBEsol": 0.0, "rev-vdW-DF2": 0.0, "HSE06+D3(BJ)": 0.0}, "bulk_metal_cohesive_energy_eV": {"r²SCAN+rVV10": 1.82, "PBEsol": 1.72, "rev-vdW-DF2": 1.37}, "clean_slab_in_r²SCAN+rVV10": {"band_edges_from_the_vacuum_on_a_2x2_mesh_through_Gamma_eV": [-4.8, -0.71]}, "other_runs": "Those of the lone adatom, the clean slab and the other references are in this pair's record of two atoms, and each smaller cluster's in its own.", "run_times": ["relaxations with a learned potential, and not DFT, 4 runs (123 atoms): 1 to 13 s each on one shared H100.", "search for a cluster's structures on the learned potential PET-MAD-S v1.6.0 (123 atoms): 1,077 s on 8 vCPUs (AMD EPYC).", "search for a cluster's structures on the learned potential PET-OMat-S v1.0.0 (123 atoms): 1,360 s on 8 vCPUs (AMD EPYC).", "r²SCAN+rVV10 points of a first look at a cluster, in the DFT code, 6 runs (123 atoms): 12 to 15 s each on one H100.", "r²SCAN+rVV10 points of a first look at a cluster (first steps chosen on PET-MAD-S v1.6.0, corrected to them), in the DFT code, 2 runs (123 atoms): 23 to 25 s each on one H100.", "r²SCAN+rVV10 points of a first look at a cluster (first steps chosen on PET-OMat-S v1.0.0, corrected to them), in the DFT code, 5 runs (123 atoms): 19 to 21 s each on one H100.", "r²SCAN+rVV10 points that relax a cluster, in the DFT code, 4 runs (123 atoms): 10 to 12 s each on one H100.", "r²SCAN+rVV10 points that relax a cluster (first steps chosen on PET-OMat-S v1.0.0, corrected to them), in the DFT code (123 atoms): 20 s on one H100.", "r²SCAN+rVV10 points that relax a cluster, with the search for lower states, in the DFT code, 3 runs (123 atoms): 33 to 64 s each on one H100.", "PBEsol points that relax a cluster, with the search for lower states, in the DFT code, 2 runs (123 atoms): 23 to 39 s each on one H100.", "rev-vdW-DF2 points that relax a cluster, with the search for lower states, in the DFT code, 2 runs (123 atoms): 28 to 31 s each on one H100.", "r²SCAN+rVV10 single points of a cluster lifted off its slab, with the search for lower states, in the DFT code, 2 runs (3 atoms): 10 to 14 s each on one H100."]}